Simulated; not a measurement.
{"material": "P6₃mc ZnO(11-20) on R-3m Ba₃As₂O₈(0001)", "family": "junctions of semiconductors and insulators", "design": {"substrate": "Ba3As2O8", "film": "ZnO", "fit": 1}, "method": "One abrupt interface between two stoichiometric slabs in vacuum, at 0 K, with the film strained to the substrate. Indices are on the axes of each space group's standard setting. Each crystal was relaxed beforehand in r²SCAN+rVV10 in VASP. The learned potential PET-MAD ranked its faces and endings, and with D3 chose the arrangement, and but for magnetic metals and some other magnets set the film's thinning and inner displacements and each slab's far face, which DFT holds as they are. r²SCAN+rVV10 in our DFT code (PAW, 480 eV, dipole correction) relaxed up to 6 Å on each side of the interface, and the same atoms of each slab alone, for up to three pairs of endings. The values are those of the pair with the highest work of separation less the cost of its two cuts, which is the potential's less what the bare slabs gain in DFT. Band edges are those of the unstrained bulk crystals in HSE06, plus any spin–orbit shift from r²SCAN in VASP, lined up by the atoms' potentials in each slab's middle, and followed to the interface along any field there.", "check_against_measurements": {"summary": "The valence offsets were compared with published measurements on 103 pairs, whatever face was measured, and the conduction offsets on 40, many of them derived from measured gaps. They were 0.91 and 0.93 eV off (root mean square). Half of the valence offsets were within 0.38 eV, but 19 missed by over 1 eV, and the worst by 3.9 eV. Sorted afterwards, those with a face that is said to be made neutral by a partly filled plane, or with a warning of a field, did no better than predicting no change, and those with a gap of over 6 eV were about 1.2 eV off. The work and the dipole are unchecked. About a fifth of the library was added after this comparison: most of its magnets, ordered alloys and semimetals, every crystal of over 24 atoms, and those with Pr, Nd or a noble gas.", "properties": {"valence offset": {"bar": "missed, with a mean error in a change of 0.92 eV, against a bar of 0.35 and 1.76 for predicting no change", "least_change_taken_as_resolved": "0.95 eV"}, "conduction offset": {"bar": "missed, with a mean error in a change of 0.70 eV, against a bar of 0.35 and 1.42 for predicting no change", "least_change_taken_as_resolved": "0.95 eV"}}}, "known_limit": "Our DFT code often warns that a k-mesh, which is shifted off Γ, lacks the crystal's symmetry. For 107 bulk crystals with that warning, the HSE06 gaps were within 0.1 eV of VASP's. Its effect on the slabs is untested.", "warnings": ["Nothing tests how far the two crystals would react in time, or whether this interface could be grown. Other faces, endings or oxygen contents can give very different values."], "substrate": {"formula": "Ba3As2O8", "space_group": "R-3m", "lattice_lengths_A": [5.752, 5.752, 21.204], "face": "(0001)", "cells_in_the_ending": 1, "outer_planes_before_relaxing": "Ba, O₃ at 0.6 Å, As at 1.1 Å, BaO₂ at 2.7 Å", "on_the_relaxed_bare_face": "each element's outermost atom lies at a depth of 0.0 Å for Ba, 0.4 Å for O and 1.0 Å for As", "hse06_gap_eV": 6.27, "r2scan_rvv10_gap_without_spin_orbit_coupling_eV": 5.1, "spin_orbit_coupling_included": true, "bare_ionisation_energy_eV": 5.76, "bare_electron_affinity_eV": -0.51}, "film": {"formula": "ZnO", "space_group": "P6_3mc", "lattice_lengths_A": [3.232, 3.232, 5.202], "face": "(11-20)", "cells_in_the_ending": 1, "outer_planes_before_relaxing": "Zn₂O₂, Zn₂O₂ at 1.6 Å", "on_the_relaxed_bare_face": "each element's outermost atom lies at a depth of 0.0 Å for O and 0.3 Å for Zn", "note": "The lattice lengths are the unstrained crystal's, and the bare levels the strained film's.", "hse06_gap_eV": 2.52, "r2scan_rvv10_gap_without_spin_orbit_coupling_eV": 1.19, "spin_orbit_coupling_included": true, "bare_ionisation_energy_eV": 7.17, "bare_electron_affinity_eV": 4.65}, "fit": "2 cells of ZnO(11-20) on 2 of Ba₃As₂O₈(0001), with [1-100] along [1-210], in 57.3 Å² and 190 atoms; the film is strained by +2.8% and −4.2% in the plane and +0.7% along its normal", "values": {"valence_offset_eV": 1.04, "conduction_offset_eV": -2.71, "work_of_separation_J_per_m2": 0.77, "shortest_distance_across_A": 2.08, "interface_dipole_eV": 2.46, "alignment": "straddling (type I), with the lower conduction edge in ZnO and the higher valence edge in ZnO"}, "standard_errors": {}, "definitions": {"valence_offset_eV": "The film's valence edge less the substrate's.", "conduction_offset_eV": "The film's conduction edge less the substrate's.", "work_of_separation_J_per_m2": "The energy to part the interface into two relaxed slabs, with the film still strained.", "shortest_distance_across_A": "The shortest distance between an atom of the substrate and one of the film.", "interface_dipole_eV": "How far joining raises the film's levels against the substrate's, from where a common vacuum level puts them."}, "search": ["the learned potential PET-MAD, with D3's dispersion, relaxed 32 placings, and has a work of separation of 0.79 J/m² for this one", "Ba₃As₂O₈ ends, before relaxing and in one cell of its face, in Ba, O₃ at 0.6 Å, As at 1.1 Å, BaO₂ at 2.7 Å", "ZnO ends, before relaxing and in one cell of its face, in Zn₂O₂, Zn₂O₂ at 1.6 Å"], "other_endings": [], "bonding": "shortest distance across 2.08 Å (Zn–O, the film's atom first); contacts within 1.17 times their covalent radii and 0.7 Å of both atoms' shortest: Zn–O 3.5 per nm² at 2.08–2.16 Å, O–Ba 5.2 per nm² at 2.56–2.84 Å, Zn–Ba 1.7 per nm² at 3.02 Å", "structure": {"cell_A": [[5.752, 0.0, 0.0], [0.0, 9.963, 0.0], [0.0, 0.0, 56.0]], "symbols": "Ba O O O As O Ba O As O O O Ba Ba O O O As O Ba O As O O O Ba Ba O O O As O Ba O As O O O Ba Ba O O O As O Ba O As O O O Ba Ba O O O As O Ba O As O O O Ba Ba O O O As O Ba O As O O O Ba Zn Zn O O Zn Zn O O Zn Zn O O Zn Zn O O Zn Zn O O Zn Zn O O Zn Zn O O Zn Zn O O Zn Zn O O Zn Zn O O Zn Zn O O Zn Zn O O Zn Zn O O Zn Zn O O Zn Zn O O Zn Zn O O Zn Zn O O Zn Zn O O Zn Zn O O Zn Zn O O Zn Zn O O Zn Zn O O Zn Zn O O Zn Zn O O Zn Zn O O Zn Zn O O Zn Zn O O Zn Zn O O", "substrate_atoms": 78, "positions_from_the_learned_potential_A": [[0.0, 9.96, 6.77], [4.26, 2.44, 7.2], [1.51, 2.47, 7.21], [2.86, 0.08, 7.2], [2.88, 1.66, 7.8], [0.0, 9.96, 9.23], [0.0, 3.33, 9.28], [2.88, 1.65, 9.49], [0.0, 9.96, 10.92], [1.49, 4.18, 11.47], [4.26, 4.18, 11.47], [5.75, 1.6, 11.47], [2.88, 1.66, 12.04], [5.75, 3.32, 13.69], [1.39, 0.8, 14.26], [4.36, 0.8, 14.26], [2.88, 3.38, 14.26], [5.75, 0.0, 14.84], [0.0, 3.32, 16.27], [2.88, 1.66, 16.4], [2.88, 4.98, 16.53], [5.75, 3.32, 17.96], [4.36, 2.52, 18.54], [1.39, 2.52, 18.54], [5.75, 4.92, 18.54], [5.75, 0.0, 19.11], [2.88, 1.66, 20.76], [1.44, 4.13, 21.3], [4.41, 4.11, 21.25], [0.08, 1.72, 21.39], [0.04, 3.35, 21.87], [3.38, 1.49, 23.34], [5.63, 9.82, 23.51], [0.02, 3.54, 23.53], [2.94, 1.64, 24.96], [1.46, 0.92, 25.27], [4.11, 0.78, 25.92], [2.92, 3.24, 25.44], [0.18, 3.32, 26.01], [2.88, 4.98, 6.77], [1.38, 7.43, 7.2], [4.39, 7.45, 7.21], [5.74, 5.06, 7.2], [0.0, 6.64, 7.8], [2.88, 4.98, 9.23], [2.88, 8.31, 9.28], [5.75, 6.63, 9.49], [2.88, 4.98, 10.92], [4.36, 9.16, 11.47], [1.39, 9.16, 11.47], [2.88, 6.58, 11.47], [5.75, 6.64, 12.04], [2.88, 8.3, 13.69], [4.26, 5.78, 14.26], [1.49, 5.78, 14.26], [5.75, 8.36, 14.26], [2.88, 4.98, 14.84], [2.88, 8.3, 16.27], [5.75, 6.64, 16.4], [5.75, 9.96, 16.53], [2.88, 8.3, 17.96], [1.49, 7.5, 18.54], [4.26, 7.5, 18.54], [2.88, 9.91, 18.54], [2.88, 4.98, 19.11], [5.75, 6.64, 20.76], [4.21, 9.08, 21.29], [1.43, 9.09, 21.31], [2.82, 6.7, 21.31], [2.83, 8.3, 21.87], [5.41, 6.84, 23.48], [3.02, 5.04, 23.5], [2.78, 8.3, 23.55], [5.71, 6.65, 25.13], [4.4, 5.81, 25.85], [1.41, 5.87, 25.42], [0.04, 8.18, 25.89], [2.73, 8.36, 26.11], [3.11, 3.42, 48.98], [1.62, 0.93, 48.98], [3.36, 0.28, 49.23], [1.37, 2.77, 49.23], [0.41, 3.3, 47.65], [4.32, 0.81, 47.64], [0.45, 0.29, 47.58], [4.28, 2.78, 47.59], [3.3, 3.31, 45.95], [1.43, 0.82, 45.95], [3.32, 0.31, 45.98], [1.41, 2.8, 45.98], [0.44, 3.3, 44.35], [4.29, 0.81, 44.35], [0.44, 0.3, 44.35], [4.29, 2.79, 44.35], [3.31, 3.3, 42.73], [1.41, 0.81, 42.72], [3.31, 0.3, 42.72], [1.42, 2.79, 42.73], [0.44, 3.3, 41.1], [4.29, 0.81, 41.1], [0.44, 0.3, 41.1], [4.29, 2.79, 41.1], [3.31, 3.3, 39.47], [1.41, 0.81, 39.47], [3.31, 0.3, 39.47], [1.42, 2.79, 39.47], [0.44, 3.3, 37.85], [4.29, 0.81, 37.84], [0.44, 0.3, 37.84], [4.29, 2.79, 37.85], [3.31, 3.3, 36.22], [1.41, 0.81, 36.22], [3.31, 0.3, 36.22], [1.42, 2.79, 36.22], [0.44, 3.3, 34.59], [4.29, 0.81, 34.59], [0.44, 0.3, 34.59], [4.29, 2.79, 34.59], [3.34, 3.31, 32.97], [1.42, 0.77, 32.95], [3.33, 0.31, 32.93], [1.48, 2.75, 33.07], [0.44, 3.35, 31.59], [4.29, 0.81, 31.27], [0.43, 0.27, 31.35], [4.33, 2.81, 31.35], [3.26, 3.35, 29.74], [1.42, 0.73, 29.7], [3.35, 0.31, 29.6], [1.49, 2.68, 30.04], [0.14, 3.38, 29.0], [4.35, 0.96, 27.98], [0.43, 0.34, 28.13], [4.3, 2.87, 28.19], [3.11, 8.4, 48.98], [1.62, 5.91, 48.98], [3.36, 5.26, 49.23], [1.37, 7.75, 49.23], [0.41, 8.28, 47.65], [4.32, 5.79, 47.64], [0.45, 5.27, 47.58], [4.28, 7.77, 47.59], [3.3, 8.29, 45.95], [1.43, 5.8, 45.95], [3.32, 5.29, 45.98], [1.41, 7.78, 45.98], [0.44, 8.28, 44.35], [4.29, 5.79, 44.35], [0.44, 5.28, 44.35], [4.29, 7.77, 44.35], [3.31, 8.28, 42.73], [1.41, 5.79, 42.72], [3.31, 5.28, 42.72], [1.42, 7.77, 42.73], [0.44, 8.28, 41.1], [4.29, 5.79, 41.1], [0.44, 5.28, 41.1], [4.29, 7.77, 41.1], [3.31, 8.28, 39.47], [1.41, 5.79, 39.47], [3.31, 5.28, 39.47], [1.42, 7.77, 39.47], [0.44, 8.28, 37.85], [4.29, 5.79, 37.84], [0.44, 5.28, 37.84], [4.29, 7.77, 37.85], [3.31, 8.28, 36.22], [1.41, 5.79, 36.22], [3.31, 5.28, 36.22], [1.42, 7.77, 36.22], [0.44, 8.28, 34.59], [4.29, 5.79, 34.59], [0.44, 5.28, 34.59], [4.29, 7.77, 34.59], [3.31, 8.3, 32.98], [1.43, 5.82, 32.97], [3.32, 5.29, 32.95], [1.4, 7.79, 32.94], [0.39, 8.26, 31.31], [4.28, 5.8, 31.29], [0.44, 5.32, 31.34], [4.24, 7.78, 31.34], [3.21, 8.3, 29.75], [1.42, 5.87, 29.64], [3.3, 5.31, 29.65], [1.29, 7.82, 29.59], [0.07, 8.46, 28.11], [4.38, 5.79, 28.02], [0.41, 5.08, 28.22], [4.09, 7.69, 28.17]], "relaxed_positions_A": [[0.0, 9.96, 6.77], [4.26, 2.44, 7.2], [1.51, 2.47, 7.21], [2.86, 0.08, 7.2], [2.88, 1.66, 7.8], [0.0, 9.96, 9.23], [0.0, 3.33, 9.28], [2.88, 1.65, 9.49], [0.0, 9.96, 10.92], [1.49, 4.18, 11.47], [4.26, 4.18, 11.47], [5.75, 1.6, 11.47], [2.88, 1.66, 12.04], [5.75, 3.32, 13.69], [1.39, 0.8, 14.26], [4.36, 0.8, 14.26], [2.88, 3.38, 14.26], [5.75, 0.0, 14.84], [0.0, 3.32, 16.27], [2.88, 1.66, 16.4], [2.88, 4.98, 16.53], [5.75, 3.32, 17.96], [4.36, 2.52, 18.54], [1.39, 2.52, 18.54], [5.75, 4.92, 18.54], [5.75, 0.0, 19.11], [2.88, 1.66, 20.76], [1.44, 4.13, 21.29], [4.41, 4.11, 21.25], [0.09, 1.72, 21.39], [0.04, 3.35, 21.86], [3.39, 1.49, 23.34], [5.62, 9.81, 23.5], [0.03, 3.54, 23.53], [2.95, 1.63, 24.96], [1.46, 0.92, 25.27], [4.11, 0.77, 25.92], [2.93, 3.24, 25.44], [0.19, 3.31, 26.01], [2.88, 4.98, 6.77], [1.38, 7.43, 7.2], [4.39, 7.45, 7.21], [5.74, 5.06, 7.2], [0.0, 6.64, 7.8], [2.88, 4.98, 9.23], [2.88, 8.31, 9.28], [5.75, 6.63, 9.49], [2.88, 4.98, 10.92], [4.36, 9.16, 11.47], [1.39, 9.16, 11.47], [2.88, 6.58, 11.47], [5.75, 6.64, 12.04], [2.88, 8.3, 13.69], [4.26, 5.78, 14.26], [1.49, 5.78, 14.26], [5.75, 8.36, 14.26], [2.88, 4.98, 14.84], [2.88, 8.3, 16.27], [5.75, 6.64, 16.4], [5.75, 9.96, 16.53], [2.88, 8.3, 17.96], [1.49, 7.5, 18.54], [4.26, 7.5, 18.54], [2.88, 9.91, 18.54], [2.88, 4.98, 19.11], [5.75, 6.64, 20.76], [4.21, 9.08, 21.28], [1.44, 9.09, 21.3], [2.82, 6.7, 21.31], [2.83, 8.3, 21.87], [5.41, 6.85, 23.48], [3.03, 5.02, 23.49], [2.78, 8.31, 23.55], [5.72, 6.64, 25.13], [4.41, 5.8, 25.85], [1.42, 5.86, 25.42], [0.05, 8.18, 25.89], [2.74, 8.35, 26.09], [3.1, 3.43, 48.99], [1.62, 0.94, 48.98], [3.35, 0.29, 49.24], [1.37, 2.78, 49.23], [0.41, 3.31, 47.65], [4.31, 0.82, 47.65], [0.45, 0.3, 47.59], [4.27, 2.79, 47.59], [3.3, 3.32, 45.96], [1.42, 0.83, 45.95], [3.32, 0.31, 45.99], [1.4, 2.81, 45.99], [0.43, 3.31, 44.36], [4.28, 0.82, 44.36], [0.43, 0.31, 44.35], [4.29, 2.8, 44.36], [3.31, 3.31, 42.73], [1.41, 0.82, 42.73], [3.31, 0.31, 42.73], [1.41, 2.8, 42.73], [0.43, 3.31, 41.1], [4.28, 0.82, 41.1], [0.43, 0.31, 41.1], [4.29, 2.8, 41.1], [3.31, 3.31, 39.48], [1.41, 0.82, 39.47], [3.31, 0.31, 39.47], [1.41, 2.8, 39.48], [0.43, 3.31, 37.85], [4.28, 0.82, 37.85], [0.43, 0.31, 37.85], [4.29, 2.8, 37.85], [3.31, 3.31, 36.22], [1.41, 0.82, 36.22], [3.31, 0.31, 36.22], [1.41, 2.8, 36.22], [0.43, 3.31, 34.6], [4.28, 0.82, 34.59], [0.43, 0.31, 34.59], [4.29, 2.8, 34.6], [3.34, 3.31, 32.97], [1.42, 0.77, 32.96], [3.33, 0.32, 32.93], [1.48, 2.75, 33.08], [0.44, 3.36, 31.61], [4.29, 0.82, 31.26], [0.42, 0.27, 31.36], [4.33, 2.81, 31.35], [3.23, 3.34, 29.73], [1.41, 0.72, 29.7], [3.34, 0.31, 29.6], [1.47, 2.68, 30.05], [0.11, 3.41, 29.03], [4.34, 0.96, 27.97], [0.42, 0.35, 28.11], [4.28, 2.87, 28.19], [3.1, 8.41, 48.99], [1.62, 5.92, 48.98], [3.35, 5.27, 49.24], [1.37, 7.76, 49.23], [0.41, 8.29, 47.65], [4.31, 5.8, 47.65], [0.45, 5.28, 47.59], [4.27, 7.77, 47.59], [3.3, 8.3, 45.96], [1.42, 5.81, 45.95], [3.32, 5.3, 45.99], [1.4, 7.79, 45.99], [0.43, 8.29, 44.36], [4.28, 5.8, 44.36], [0.43, 5.29, 44.35], [4.29, 7.78, 44.36], [3.31, 8.29, 42.73], [1.41, 5.8, 42.73], [3.31, 5.29, 42.73], [1.41, 7.78, 42.73], [0.43, 8.29, 41.1], [4.28, 5.8, 41.1], [0.43, 5.29, 41.1], [4.29, 7.78, 41.1], [3.31, 8.29, 39.48], [1.41, 5.8, 39.47], [3.31, 5.29, 39.47], [1.41, 7.78, 39.48], [0.43, 8.29, 37.85], [4.28, 5.8, 37.85], [0.43, 5.29, 37.85], [4.29, 7.78, 37.85], [3.31, 8.29, 36.22], [1.41, 5.8, 36.22], [3.31, 5.29, 36.22], [1.41, 7.78, 36.22], [0.43, 8.29, 34.6], [4.28, 5.8, 34.59], [0.43, 5.29, 34.59], [4.29, 7.78, 34.6], [3.31, 8.3, 32.98], [1.42, 5.83, 32.97], [3.32, 5.29, 32.95], [1.4, 7.8, 32.95], [0.38, 8.26, 31.31], [4.27, 5.8, 31.29], [0.44, 5.31, 31.34], [4.23, 7.77, 31.34], [3.21, 8.3, 29.75], [1.42, 5.88, 29.64], [3.3, 5.3, 29.65], [1.28, 7.83, 29.58], [0.07, 8.46, 28.09], [4.37, 5.78, 28.0], [0.4, 5.09, 28.21], [4.1, 7.68, 28.17]], "largest_force_eV_per_A": 0.025}, "run_times": ["structure search with the learned potential PET-MAD and D3 (190 atoms): 325 s on 16 vCPUs (AMD EPYC).", "r²SCAN+rVV10 potentials and edges of a bulk crystal in our DFT code, 2 runs (4 to 13 atoms): 4 to 8 s each on 16 vCPUs (AMD EPYC).", "HSE06 band edges of a bulk crystal in our DFT code, 2 runs (4 to 13 atoms): 13 to 15 s each on 16 vCPUs (AMD EPYC, Intel Xeon).", "r²SCAN+rVV10 relaxation of a slab in our DFT code, 3 runs (78 to 190 atoms): 137 to 817 s each on 16 vCPUs (AMD EPYC, Intel Xeon).", "r²SCAN+rVV10 single point of a slab in our DFT code, 3 runs (78 to 190 atoms): 48 to 310 s each on 16 vCPUs (AMD EPYC, Intel Xeon)."]}